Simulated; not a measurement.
{"formula": "Li2ReH9", "space_group": "Cm", "property": "band gap", "method": {"name": "HSE06, without phonons or spin–orbit coupling, but for the values that name the coupling", "program": "dft", "known_error": "In our tests on crystals other than halides to which it gave 4 to 6 eV, HSE06 missed 14 measured band gaps by 0.4 eV on average, nearly always too narrow, and 28 edges of absorption by as much, either way."}, "notes": ["The change that spin–orbit coupling makes to the gap is from HSE06 made self-consistent with it.", "Coordinates of k are in the reciprocal axes of the conventional cell."], "caution": "The crystal's structure or ground state is in some doubt; see the notes after the results.", "values": {"band_gap_eV": 5.76, "gap_type": "indirect", "valence_top_at": "zone-boundary point k = (0, 0, 0.5)", "conduction_bottom_at": "zone-boundary point k = (0, 1, 0.5)", "least_direct_gap_eV": 5.79, "least_direct_gap_at": "zone-boundary point k = (0, 1, 0.5)", "band_gap_with_spin_orbit_eV": 5.61, "least_direct_gap_with_spin_orbit_eV": 5.71}, "structure": {"cell": {"a": 8.562, "b": 13.771, "c": 5.004, "beta": 95.92}, "sites": [["Li", "2a", 0, 0, 0], ["Li", "2a", 0.3227, 0, 0.4579], ["Li", "4b", 0.0694, 0.2846, 0.8507], ["Li", "4b", 0.2686, 0.3656, 0.3695], ["Re", "2a", 0.6459, 0, 0.8486], ["Re", "4b", 0.1237, 0.1711, 0.3602], ["H", "2a", 0.4517, 0, 0.8373], ["H", "2a", 0.7816, 0, 0.6224], ["H", "2a", 0.7811, 0, 0.1213], ["H", "4b", 0.0683, 0.4248, 0.6016], ["H", "4b", 0.0739, 0.4247, 0.0731], ["H", "4b", 0.0541, 0.2839, 0.3341], ["H", "4b", 0.1674, 0.0946, 0.6208], ["H", "4b", 0.1754, 0.0881, 0.1357], ["H", "4b", 0.2237, 0.2388, 0.6041], ["H", "4b", 0.2254, 0.232, 0.14], ["H", "4b", 0.2492, 0.3965, 0.8629], ["H", "4b", 0.3143, 0.1481, 0.3979], ["H", "4b", 0.4864, 0.3174, 0.0919], ["H", "4b", 0.486, 0.3104, 0.5751], ["H", "4b", 0.4981, 0.4215, 0.356]], "relaxed_in": "r²SCAN", "starting_structure": "a guess, made by putting other elements into another crystal's structure, and relaxing or resizing it with learned potentials"}, "ground_state": {"method": "r²SCAN", "program": "dft", "energy_above_hull_meV_per_atom": 0, "band_gap_eV": 5.03, "band_gap_with_spin_orbit_eV": 4.89, "magnetic_order": "none"}, "notes_on_the_results": {"notes": ["The remaining notes are on the crystal's structure and ground state.", "The crystal's relaxation moved far from the starting structure."]}, "run_times": {"this_property": ["HSE06 single point with band energies, 2 runs (36 atoms, bands at 4 k-points): 15 s (24 k-points) and 16 s (12 k-points) on 16 vCPUs.", "HSE06+SOC single point with band energies (36 atoms, 12 k-points, bands at 4 k-points): 3.2 min on 16 vCPUs (Intel Xeon).", "Together these used 60 vCPU-minutes."]}}